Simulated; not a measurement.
{"material": "Cmcm MgTi₂O₅(001) on Pnma MoO₃(100)", "family": "junctions of semiconductors and insulators", "design": {"substrate": "MoO3", "film": "MgTi2O5", "fit": 1}, "method": "One abrupt interface between two stoichiometric slabs in vacuum, at 0 K, with the film strained to the substrate. Indices are on the axes of each space group's standard setting. Each crystal was relaxed beforehand in r²SCAN+rVV10 in VASP. The learned potential PET-MAD ranked its faces and endings, and with D3 chose the arrangement, and but for magnetic metals and some other magnets set the film's thinning and inner displacements and each slab's far face, which DFT holds as they are. r²SCAN+rVV10 in our DFT code (PAW, 480 eV, dipole correction) relaxed up to 6 Å on each side of the interface, and the same atoms of each slab alone, for up to three pairs of endings. The values are those of the pair with the highest work of separation less the cost of its two cuts, which is the potential's less what the bare slabs gain in DFT. Band edges are those of the unstrained bulk crystals in HSE06, plus any spin–orbit shift from r²SCAN in VASP, lined up by the atoms' potentials in each slab's middle, and followed to the interface along any field there.", "check_against_measurements": {"summary": "The valence offsets were compared with published measurements on 103 pairs, whatever face was measured, and the conduction offsets on 40, many of them derived from measured gaps. They were 0.91 and 0.93 eV off (root mean square). Half of the valence offsets were within 0.38 eV, but 19 missed by over 1 eV, and the worst by 3.9 eV. Sorted afterwards, those with a face that is said to be made neutral by a partly filled plane, or with a warning of a field, did no better than predicting no change, and those with a gap of over 6 eV were about 1.2 eV off. The work and the dipole are unchecked. About a fifth of the library was added after this comparison: most of its magnets, ordered alloys and semimetals, every crystal of over 24 atoms, and those with Pr, Nd or a noble gas.", "properties": {"valence offset": {"bar": "missed, with a mean error in a change of 0.92 eV, against a bar of 0.35 and 1.76 for predicting no change", "least_change_taken_as_resolved": "0.95 eV"}, "conduction offset": {"bar": "missed, with a mean error in a change of 0.70 eV, against a bar of 0.35 and 1.42 for predicting no change", "least_change_taken_as_resolved": "0.95 eV"}}}, "known_limit": "Our DFT code often warns that a k-mesh, which is shifted off Γ, lacks the crystal's symmetry. For 107 bulk crystals with that warning, the HSE06 gaps were within 0.1 eV of VASP's. Its effect on the slabs is untested.", "warnings": ["Nothing tests how far the two crystals would react in time, or whether this interface could be grown. Other faces, endings or oxygen contents can give very different values."], "caution": "Some of these results are doubtful; see the notes after them.", "substrate": {"formula": "MoO3", "space_group": "Pnma", "lattice_lengths_A": [13.616, 3.687, 3.901], "face": "(100)", "cells_in_the_ending": 1, "outer_planes_before_relaxing": "O, MoO at 1.8 Å, O at 2.2 Å", "on_the_relaxed_bare_face": "each element's outermost atom lies at a depth of 0.0 Å for O and 1.7 Å for Mo", "hse06_gap_eV": 3.2, "r2scan_rvv10_gap_without_spin_orbit_coupling_eV": 2.25, "spin_orbit_coupling_included": true, "bare_ionisation_energy_eV": 9.53, "bare_electron_affinity_eV": 6.33}, "film": {"formula": "MgTi2O5", "space_group": "Cmcm", "lattice_lengths_A": [3.732, 9.705, 9.969], "face": "(001)", "cells_in_the_ending": 1, "outer_planes_before_relaxing": "MgO, O at 1.4 Å, TiO at 1.8 Å", "on_the_relaxed_bare_face": "each element's outermost atom lies at a depth of 0.0 Å for O, 0.1 Å for Mg and 1.7 Å for Ti", "note": "The lattice lengths are the unstrained crystal's, and the bare levels the strained film's.", "hse06_gap_eV": 4.45, "r2scan_rvv10_gap_without_spin_orbit_coupling_eV": 3.23, "spin_orbit_coupling_included": false, "bare_ionisation_energy_eV": 6.3, "bare_electron_affinity_eV": 1.85}, "fit": "4 cells of MgTi₂O₅(001) on 5 of MoO₃(100), with [100] along [010], in 71.9 Å² and 248 atoms; the film is strained by +0.5% and −1.2% in the plane and +0.4% along its normal", "values": {"valence_offset_eV": 2.29, "conduction_offset_eV": 3.54, "work_of_separation_J_per_m2": 0.31, "shortest_distance_across_A": 2.16, "interface_dipole_eV": -0.93, "alignment": "staggered (type II), with the lower conduction edge in MoO₃ and the higher valence edge in MgTi₂O₅"}, "standard_errors": {"valence_offset_eV": 0.2, "conduction_offset_eV": 0.2, "interface_dipole_eV": 0.2}, "definitions": {"valence_offset_eV": "The film's valence edge less the substrate's.", "conduction_offset_eV": "The film's conduction edge less the substrate's.", "work_of_separation_J_per_m2": "The energy to part the interface into two relaxed slabs, with the film still strained.", "shortest_distance_across_A": "The shortest distance between an atom of the substrate and one of the film.", "interface_dipole_eV": "How far joining raises the film's levels against the substrate's, from where a common vacuum level puts them.", "standard_errors": "Rough allowances for tied endings, a field in a slab, charge in r²SCAN's bands or a semimetal's gap on the k-mesh. They aren't statistical, and leave out the method's own error."}, "search": ["the learned potential PET-MAD, with D3's dispersion, relaxed 32 placings of 2 pairs of endings, and has a work of separation of 0.64 J/m² for this one", "MoO₃ ends, before relaxing and in one cell of its face, in O, MoO at 1.8 Å, O at 2.2 Å", "MgTi₂O₅ ends, before relaxing and in one cell of its face, in MgO, O at 1.4 Å, TiO at 1.8 Å"], "other_endings": ["in the same DFT with MgTi₂O₅ ending in O, TiO at 0.5 Å, TiO at 1.8 Å, O at 2.3 Å, which ranks 0.12 J/m² behind: valence offset +1.71 eV, conduction offset +2.96 eV, dipole +0.24 eV and work of separation 0.19 J/m², with a bare ionisation energy of 8.05 eV for MgTi₂O₅ and O–O nearest across (its joined cell's furthest atom, of O, moved 0.26 Å)"], "bonding": "shortest distance across 2.16 Å (Mg–O, the film's atom first); contacts within 1.17 times their covalent radii and 0.7 Å of both atoms' shortest: Mg–O 4.2 per nm² at 2.16–2.32 Å", "structure": {"cell_A": [[3.687, 0.0, 0.0], [0.0, 19.507, 0.0], [0.0, 0.0, 53.76]], "symbols": "O Mo O O O O Mo O O Mo O O O O Mo O O Mo O O O O Mo O O Mo O O O O Mo O O Mo O O O O Mo O O Mo O O O O Mo O O Mo O O O O Mo O O Mo O O O O Mo O O Mo O O O O Mo O O Mo O O O O Mo O O Mo O O O O Mo O O Mo O O O O Mo O O Mo O O O O Mo O O Mo O O O O Mo O O Mo O O O O Mo O O Ti O O Ti O Mg O O Ti O O Ti O Mg O O Ti O O Ti O Mg O O Ti O O Ti O Mg O O Ti O O Ti O Mg O O Ti O O Ti O Mg O O Ti O O Ti O Mg O O Ti O O Ti O Mg O O Ti O O Ti O Mg O O Ti O O Ti O Mg O O Ti O O Ti O Mg O O Ti O O Ti O Mg O O Ti O O Ti O Mg O O Ti O O Ti O Mg O O Ti O O Ti O Mg O O Ti O O Ti O Mg O", "substrate_atoms": 120, "positions_from_the_learned_potential_A": [[0.92, 0.11, 6.69], [0.92, 0.28, 8.35], [0.92, 2.02, 8.56], [2.76, 19.49, 8.89], [0.92, 3.9, 10.72], [2.76, 1.88, 11.02], [2.76, 3.61, 11.25], [2.77, 3.77, 12.92], [0.92, 1.82, 13.51], [0.92, 1.65, 15.18], [0.92, 3.82, 15.4], [2.77, 1.95, 15.71], [0.92, 1.95, 17.53], [2.77, 0.08, 17.84], [2.77, 2.25, 18.06], [2.77, 2.08, 19.72], [0.92, 0.13, 20.32], [0.91, 0.28, 21.98], [0.92, 2.02, 22.25], [2.75, 0.02, 22.55], [0.97, 3.89, 24.5], [2.78, 1.87, 24.86], [2.86, 3.59, 25.03], [3.0, 3.76, 26.71], [0.92, 4.01, 6.69], [0.92, 4.18, 8.35], [0.92, 5.92, 8.56], [2.76, 3.89, 8.89], [0.92, 7.8, 10.72], [2.76, 5.78, 11.02], [2.76, 7.51, 11.25], [2.77, 7.67, 12.92], [0.92, 5.72, 13.51], [0.92, 5.55, 15.18], [0.92, 7.72, 15.4], [2.77, 5.85, 15.71], [0.92, 5.85, 17.53], [2.77, 3.98, 17.84], [2.77, 6.15, 18.06], [2.77, 5.99, 19.72], [0.92, 4.04, 20.32], [0.94, 4.17, 21.98], [0.92, 5.91, 22.24], [2.79, 3.9, 22.57], [0.86, 7.81, 24.36], [2.75, 5.82, 24.83], [2.66, 7.56, 24.88], [2.47, 7.87, 26.55], [0.92, 7.92, 6.69], [0.92, 8.09, 8.35], [0.92, 9.82, 8.56], [2.76, 7.79, 8.89], [0.92, 11.71, 10.72], [2.76, 9.68, 11.02], [2.76, 11.41, 11.25], [2.77, 11.57, 12.92], [0.92, 9.62, 13.51], [0.92, 9.45, 15.18], [0.92, 11.62, 15.4], [2.77, 9.75, 15.71], [0.92, 9.75, 17.53], [2.77, 7.89, 17.84], [2.77, 10.05, 18.06], [2.77, 9.89, 19.72], [0.92, 7.94, 20.32], [0.89, 8.08, 21.98], [0.93, 9.81, 22.22], [2.73, 7.79, 22.59], [1.02, 11.71, 24.29], [2.8, 9.73, 24.71], [2.92, 11.47, 24.82], [3.15, 11.78, 26.47], [0.92, 11.82, 6.69], [0.92, 11.99, 8.35], [0.92, 13.72, 8.56], [2.76, 11.69, 8.89], [0.92, 15.61, 10.72], [2.76, 13.58, 11.02], [2.76, 15.31, 11.25], [2.77, 15.47, 12.92], [0.92, 13.52, 13.51], [0.92, 13.36, 15.18], [0.92, 15.52, 15.4], [2.77, 13.65, 15.71], [0.92, 13.66, 17.53], [2.77, 11.79, 17.84], [2.77, 13.95, 18.06], [2.77, 13.79, 19.72], [0.92, 11.84, 20.32], [0.97, 12.0, 21.97], [0.94, 13.73, 22.2], [2.82, 11.7, 22.55], [0.86, 15.6, 24.31], [2.76, 13.59, 24.6], [2.67, 15.31, 24.81], [2.53, 15.5, 26.48], [0.92, 15.72, 6.69], [0.92, 15.89, 8.35], [0.92, 17.62, 8.56], [2.76, 15.59, 8.89], [0.92, 0.0, 10.72], [2.76, 17.49, 11.02], [2.76, 19.21, 11.25], [2.77, 19.37, 12.92], [0.92, 17.42, 13.51], [0.92, 17.26, 15.18], [0.92, 19.42, 15.4], [2.77, 17.56, 15.71], [0.92, 17.56, 17.53], [2.77, 15.69, 17.84], [2.77, 17.86, 18.06], [2.77, 17.69, 19.72], [0.92, 15.74, 20.32], [0.89, 15.91, 21.97], [0.9, 17.64, 22.22], [2.73, 15.61, 22.52], [0.89, 19.49, 24.5], [2.73, 17.46, 24.6], [2.72, 19.14, 24.99], [2.68, 19.09, 26.67], [1.87, 8.98, 47.07], [0.03, 5.75, 46.43], [1.87, 6.32, 46.63], [0.03, 7.55, 45.33], [1.87, 8.04, 45.41], [0.03, 4.96, 44.79], [0.03, 6.45, 43.42], [1.87, 7.29, 43.47], [0.03, 4.97, 42.1], [1.87, 8.12, 41.63], [0.03, 7.58, 41.58], [1.87, 6.35, 40.33], [0.03, 5.81, 40.28], [1.87, 8.96, 39.82], [1.87, 7.51, 38.46], [0.03, 6.65, 38.46], [1.87, 8.96, 37.09], [0.03, 5.81, 36.63], [1.87, 6.35, 36.58], [0.03, 7.58, 35.33], [1.87, 8.12, 35.28], [0.03, 4.97, 34.81], [0.04, 6.43, 33.43], [1.88, 7.28, 33.51], [0.06, 4.95, 32.13], [1.89, 8.13, 31.62], [0.05, 7.58, 31.61], [1.93, 6.32, 30.43], [0.08, 5.85, 30.25], [1.88, 8.93, 29.79], [1.97, 7.4, 28.57], [0.13, 6.69, 28.6], [1.87, 18.73, 47.07], [0.03, 15.51, 46.43], [1.87, 16.07, 46.63], [0.03, 17.31, 45.33], [1.87, 17.79, 45.41], [0.03, 14.71, 44.79], [0.03, 16.21, 43.42], [1.87, 17.05, 43.47], [0.03, 14.73, 42.1], [1.87, 17.87, 41.63], [0.03, 17.33, 41.58], [1.87, 16.11, 40.33], [0.03, 15.57, 40.28], [1.87, 18.71, 39.82], [1.87, 17.26, 38.46], [0.03, 16.41, 38.46], [1.87, 18.71, 37.09], [0.03, 15.57, 36.63], [1.87, 16.1, 36.58], [0.03, 17.33, 35.33], [1.87, 17.87, 35.28], [0.03, 14.72, 34.81], [0.04, 16.18, 33.41], [1.89, 17.04, 33.49], [0.06, 14.72, 32.07], [1.89, 17.9, 31.59], [0.06, 17.35, 31.58], [1.93, 16.08, 30.37], [0.09, 15.6, 30.19], [1.89, 18.71, 29.77], [1.98, 17.2, 28.54], [0.14, 16.56, 28.59], [0.03, 4.1, 47.07], [1.87, 0.87, 46.43], [0.03, 1.44, 46.63], [1.87, 2.68, 45.33], [0.03, 3.16, 45.41], [1.87, 0.08, 44.79], [1.87, 1.58, 43.42], [0.03, 2.42, 43.47], [1.87, 0.1, 42.1], [0.03, 3.24, 41.63], [1.87, 2.7, 41.58], [0.03, 1.47, 40.33], [1.87, 0.94, 40.28], [0.03, 4.08, 39.82], [0.03, 2.63, 38.46], [1.87, 1.78, 38.46], [0.03, 4.08, 37.09], [1.87, 0.94, 36.63], [0.03, 1.47, 36.58], [1.87, 2.7, 35.33], [0.03, 3.24, 35.28], [1.87, 0.09, 34.81], [1.86, 1.54, 33.42], [0.02, 2.4, 33.5], [1.85, 0.08, 32.09], [0.01, 3.26, 31.61], [1.85, 2.7, 31.59], [3.66, 1.46, 30.38], [1.82, 0.98, 30.2], [0.03, 4.07, 29.81], [3.62, 2.58, 28.56], [1.78, 1.87, 28.55], [0.03, 13.85, 47.07], [1.87, 10.63, 46.43], [0.03, 11.2, 46.63], [1.87, 12.43, 45.33], [0.03, 12.92, 45.41], [1.87, 9.83, 44.79], [1.87, 11.33, 43.42], [0.03, 12.17, 43.47], [1.87, 9.85, 42.1], [0.03, 12.99, 41.63], [1.87, 12.45, 41.58], [0.03, 11.23, 40.33], [1.87, 10.69, 40.28], [0.03, 13.83, 39.82], [0.03, 12.39, 38.46], [1.87, 11.53, 38.46], [0.03, 13.83, 37.09], [1.87, 10.69, 36.63], [0.03, 11.23, 36.58], [1.87, 12.45, 35.33], [0.03, 12.99, 35.28], [1.87, 9.85, 34.81], [1.85, 11.31, 33.42], [0.01, 12.17, 33.49], [1.83, 9.83, 32.12], [3.68, 13.02, 31.59], [1.83, 12.48, 31.6], [3.64, 11.19, 30.44], [1.8, 10.71, 30.26], [0.01, 13.82, 29.74], [3.59, 12.24, 28.56], [1.74, 11.59, 28.65]], "relaxed_positions_A": [[0.92, 0.11, 6.69], [0.92, 0.28, 8.35], [0.92, 2.02, 8.56], [2.76, 19.49, 8.89], [0.92, 3.9, 10.72], [2.76, 1.88, 11.02], [2.76, 3.61, 11.25], [2.77, 3.77, 12.92], [0.92, 1.82, 13.51], [0.92, 1.65, 15.18], [0.92, 3.82, 15.4], [2.77, 1.95, 15.71], [0.92, 1.95, 17.53], [2.77, 0.08, 17.84], [2.77, 2.25, 18.06], [2.77, 2.08, 19.72], [0.92, 0.13, 20.32], [0.92, 0.3, 21.98], [0.93, 2.04, 22.22], [2.76, 0.02, 22.52], [0.98, 3.89, 24.4], [2.79, 1.88, 24.72], [2.84, 3.62, 24.94], [2.99, 3.72, 26.61], [0.92, 4.01, 6.69], [0.92, 4.18, 8.35], [0.92, 5.92, 8.56], [2.76, 3.89, 8.89], [0.92, 7.8, 10.72], [2.76, 5.78, 11.02], [2.76, 7.51, 11.25], [2.77, 7.67, 12.92], [0.92, 5.72, 13.51], [0.92, 5.55, 15.18], [0.92, 7.72, 15.4], [2.77, 5.85, 15.71], [0.92, 5.85, 17.53], [2.77, 3.98, 17.84], [2.77, 6.15, 18.06], [2.77, 5.99, 19.72], [0.92, 4.04, 20.32], [0.95, 4.19, 21.99], [0.93, 5.92, 22.22], [2.79, 3.91, 22.55], [0.87, 7.79, 24.32], [2.76, 5.8, 24.78], [2.68, 7.55, 24.87], [2.47, 7.81, 26.53], [0.92, 7.92, 6.69], [0.92, 8.09, 8.35], [0.92, 9.82, 8.56], [2.76, 7.79, 8.89], [0.92, 11.71, 10.72], [2.76, 9.68, 11.02], [2.76, 11.41, 11.25], [2.77, 11.57, 12.92], [0.92, 9.62, 13.51], [0.92, 9.45, 15.18], [0.92, 11.62, 15.4], [2.77, 9.75, 15.71], [0.92, 9.75, 17.53], [2.77, 7.89, 17.84], [2.77, 10.05, 18.06], [2.77, 9.89, 19.72], [0.92, 7.94, 20.32], [0.9, 8.09, 21.98], [0.93, 9.82, 22.2], [2.74, 7.8, 22.55], [1.01, 11.71, 24.27], [2.8, 9.72, 24.7], [2.89, 11.47, 24.82], [3.14, 11.75, 26.47], [0.92, 11.82, 6.69], [0.92, 11.99, 8.35], [0.92, 13.72, 8.56], [2.76, 11.69, 8.89], [0.92, 15.61, 10.72], [2.76, 13.58, 11.02], [2.76, 15.31, 11.25], [2.77, 15.47, 12.92], [0.92, 13.52, 13.51], [0.92, 13.36, 15.18], [0.92, 15.52, 15.4], [2.77, 13.65, 15.71], [0.92, 13.66, 17.53], [2.77, 11.79, 17.84], [2.77, 13.95, 18.06], [2.77, 13.79, 19.72], [0.92, 11.84, 20.32], [0.97, 12.02, 21.98], [0.94, 13.74, 22.19], [2.82, 11.71, 22.51], [0.86, 15.61, 24.29], [2.77, 13.6, 24.59], [2.68, 15.34, 24.83], [2.51, 15.46, 26.5], [0.92, 15.72, 6.69], [0.92, 15.89, 8.35], [0.92, 17.62, 8.56], [2.76, 15.59, 8.89], [0.92, 0.0, 10.72], [2.76, 17.49, 11.02], [2.76, 19.21, 11.25], [2.77, 19.37, 12.92], [0.92, 17.42, 13.51], [0.92, 17.26, 15.18], [0.92, 19.42, 15.4], [2.77, 17.56, 15.71], [0.92, 17.56, 17.53], [2.77, 15.69, 17.84], [2.77, 17.86, 18.06], [2.77, 17.69, 19.72], [0.92, 15.74, 20.32], [0.89, 15.92, 21.98], [0.91, 17.66, 22.2], [2.74, 15.63, 22.49], [0.92, 19.5, 24.37], [2.75, 17.48, 24.62], [2.77, 19.21, 24.9], [2.76, 19.26, 26.57], [1.86, 8.99, 47.04], [0.01, 5.76, 46.4], [1.86, 6.33, 46.59], [0.01, 7.57, 45.3], [1.86, 8.05, 45.38], [0.02, 4.97, 44.75], [0.01, 6.46, 43.38], [1.86, 7.3, 43.44], [0.02, 4.98, 42.06], [1.86, 8.13, 41.6], [0.01, 7.59, 41.55], [1.86, 6.36, 40.3], [0.01, 5.83, 40.25], [1.86, 8.97, 39.78], [1.86, 7.52, 38.42], [0.01, 6.67, 38.42], [1.86, 8.97, 37.06], [0.01, 5.82, 36.59], [1.86, 6.36, 36.54], [0.01, 7.59, 35.29], [1.86, 8.13, 35.25], [0.02, 4.98, 34.78], [0.03, 6.43, 33.41], [1.87, 7.3, 33.43], [0.05, 4.97, 32.07], [1.88, 8.12, 31.61], [0.04, 7.59, 31.56], [1.91, 6.33, 30.38], [0.07, 5.83, 30.22], [1.87, 8.94, 29.75], [1.95, 7.38, 28.58], [0.11, 6.69, 28.54], [1.86, 18.74, 47.04], [0.01, 15.52, 46.4], [1.86, 16.08, 46.59], [0.01, 17.32, 45.3], [1.86, 17.8, 45.38], [0.02, 14.72, 44.75], [0.01, 16.22, 43.38], [1.86, 17.06, 43.44], [0.02, 14.74, 42.06], [1.86, 17.88, 41.6], [0.01, 17.34, 41.55], [1.86, 16.12, 40.3], [0.01, 15.58, 40.25], [1.86, 18.72, 39.78], [1.86, 17.27, 38.42], [0.01, 16.42, 38.42], [1.86, 18.72, 37.06], [0.01, 15.58, 36.59], [1.86, 16.12, 36.54], [0.01, 17.34, 35.29], [1.86, 17.88, 35.25], [0.02, 14.74, 34.78], [0.03, 16.19, 33.39], [1.87, 17.07, 33.42], [0.04, 14.74, 32.03], [1.88, 17.9, 31.59], [0.04, 17.36, 31.53], [1.91, 16.08, 30.34], [0.06, 15.59, 30.18], [1.87, 18.72, 29.72], [1.95, 17.16, 28.58], [0.11, 16.54, 28.52], [0.01, 4.11, 47.04], [1.86, 0.89, 46.4], [0.02, 1.45, 46.59], [1.86, 2.69, 45.3], [0.02, 3.17, 45.38], [1.86, 0.09, 44.75], [1.86, 1.59, 43.38], [0.01, 2.43, 43.44], [1.86, 0.11, 42.06], [0.01, 3.25, 41.6], [1.86, 2.71, 41.55], [0.01, 1.49, 40.3], [1.86, 0.95, 40.25], [0.01, 4.09, 39.78], [0.01, 2.64, 38.42], [1.86, 1.79, 38.42], [0.01, 4.09, 37.06], [1.86, 0.95, 36.59], [0.01, 1.49, 36.54], [1.86, 2.71, 35.29], [0.02, 3.25, 35.25], [1.86, 0.11, 34.78], [1.85, 1.55, 33.4], [0.0, 2.42, 33.43], [1.83, 0.11, 32.03], [-0.0, 3.25, 31.6], [1.84, 2.72, 31.54], [3.65, 1.47, 30.32], [1.81, 0.98, 30.16], [0.01, 4.08, 29.75], [3.61, 2.57, 28.53], [1.77, 1.87, 28.48], [0.01, 13.86, 47.04], [1.86, 10.64, 46.4], [0.02, 11.21, 46.59], [1.86, 12.44, 45.3], [0.02, 12.93, 45.38], [1.86, 9.84, 44.75], [1.86, 11.34, 43.38], [0.01, 12.18, 43.44], [1.86, 9.86, 42.06], [0.01, 13.01, 41.6], [1.86, 12.46, 41.55], [0.01, 11.24, 40.3], [1.86, 10.7, 40.25], [0.01, 13.85, 39.78], [0.01, 12.4, 38.42], [1.86, 11.54, 38.42], [0.01, 13.84, 37.06], [1.86, 10.7, 36.59], [0.01, 11.24, 36.54], [1.86, 12.46, 35.29], [0.02, 13.0, 35.25], [1.86, 9.86, 34.78], [1.84, 11.32, 33.41], [-0.0, 12.19, 33.42], [1.82, 9.84, 32.07], [3.68, 13.01, 31.59], [1.83, 12.48, 31.55], [3.64, 11.2, 30.39], [1.8, 10.7, 30.23], [-0.01, 13.83, 29.7], [3.59, 12.23, 28.58], [1.74, 11.59, 28.58]], "largest_force_eV_per_A": 0.053}, "notes_on_the_results": {"warnings": ["In r²SCAN's narrower gaps the two crystals' bands overlap, so charge that passes between them may make the offsets too small."]}, "run_times": ["structure search with the learned potential PET-MAD and D3 (248 atoms): 574 s on 16 vCPUs (Intel Xeon).", "r²SCAN+rVV10 potentials and edges of a bulk crystal in our DFT code, 2 runs (16 atoms): 6 to 15 s each on 16 vCPUs (AMD EPYC, Intel Xeon).", "HSE06 band edges of a bulk crystal in our DFT code, 2 runs (16 atoms): 13 to 21 s each on 16 vCPUs (Intel Xeon).", "r²SCAN+rVV10 relaxation of a slab in our DFT code, 5 runs (120 to 248 atoms): 101 to 2,189 s each on 16 vCPUs (AMD EPYC).", "r²SCAN+rVV10 single point of a slab in our DFT code, 5 runs (120 to 248 atoms): 84 to 1,181 s each on 16 vCPUs (AMD EPYC, Intel Xeon)."]}